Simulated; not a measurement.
{"formula": "Sc2At3", "space_group": "C2/m", "property": "Bader charges", "method": {"name": "r²SCAN+rVV10, with Bader's analysis of the density", "program": "our DFT code", "known_error": "In our tests on over 100 crystals, our DFT code's and VASP's mean charges of an element differed by 0.01 e in the median, and by about 0.3 e at most, in perchlorates, where our DFT code's match a calculation with all the electrons."}, "notes": ["Sites are numbered by element in the order of the structure's list, and are given only where an element's atoms differ by 0.05 e or more.", "A Bader charge is not an oxidation state: in a salt it's usually smaller, and in an alloy it also counts how the atoms share the space.", "Our own script averages the atoms' charges, and gives any maximum of the density on a bond between two like atoms of a non-metal or metalloid to those atoms.", "The values leave out spin–orbit coupling.", "The remaining notes are on the crystal's structure and ground state.", "Nearly all the compounds of At from which the hull is built are copies of like elements' compounds, so a missing competing phase is likelier than usual.", "Spin–orbit coupling, left out unless a result names it, is strong in At. In our r²SCAN tests it raised four astatides' formation energies by 0.2 eV per At atom, lowered KAtF₄'s by as much, and narrowed the astatides' gaps by up to 0.9 eV."], "caution": "The crystal's structure or ground state is in some doubt; see the notes after the results.", "values": {"mean_charges_e": {"Sc": 0.98, "At": -0.65}, "charges_of_unlike_sites_e": {"Sc1": 1.35, "Sc2": 0.61}, "mean_basin_volumes_Å3": {"Sc": 18.1, "At": 49.0}}, "structure": {"cell": {"a": 18.808, "b": 3.945, "c": 10.588, "beta": 111.23}, "sites": [["Sc", "4i", 0.0717, 0, 0.2299], ["Sc", "4i", 0.4276, 0, 1.0315], ["At", "4i", 0.0787, 0, 0.7449], ["At", "4i", 0.2009, 0, 0.1354], ["At", "4i", 0.3592, 0, 0.5498]], "relaxed_in": "r²SCAN+rVV10", "starting_structure": "a guess, made by putting other elements into another crystal's structure, with its cell estimated from like compounds, by learned potentials and a fit to DFT's volumes"}, "ground_state": {"method": "r²SCAN+rVV10", "program": "our DFT code", "energy_above_hull_meV_per_atom": 0, "magnetic_order": "none"}, "notes_on_the_results": {"notes": ["The remaining notes are on the crystal's structure and ground state.", "The crystal's relaxation moved far from the starting structure.", "One compound that might be among its lowest competing phases, Sc₁₂At₂₅ (structure by analogy, space group P-1, with 74 atoms in its primitive cell), went uncalculated, so the energy above the hull may be too low.", "At its size, the gap in r²SCAN+rVV10 is typically 20 to 40% too narrow, by our tests, and can be under half the real one."]}, "run_times": {"this_property": ["Our DFT code, r²SCAN+rVV10 single point with Bader charges (10 atoms, 120 k-points): 30 s on 16 vCPUs (Intel Xeon)."]}}